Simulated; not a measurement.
{"formula": "Ca3LuSb3", "space_group": "Cc", "property": "Bader charges", "method": {"name": "r²SCAN+rVV10, with Bader's analysis of the density", "program": "our DFT code", "known_error": "In our tests on over 100 crystals, our DFT code's and VASP's mean charges of an element differed by 0.01 e in the median, and by about 0.3 e at most, in perchlorates, where our DFT code's match a calculation with all the electrons."}, "notes": ["A Bader charge is not an oxidation state: in a salt it's usually smaller, and in an alloy it also counts how the atoms share the space.", "Our own script averages the atoms' charges, and gives any maximum of the density on a bond between two like atoms of a non-metal or metalloid to those atoms.", "The values leave out spin–orbit coupling.", "The remaining notes are on the crystal's structure and ground state.", "Without spin–orbit coupling, a narrow gap in r²SCAN+rVV10 of a compound of Sb, Te, Hg or Tl can be too wide as well as too narrow.", "With spin–orbit coupling a gap in r²SCAN+rVV10 is usually too narrow, so it needn't be nearer the real one than the gap without."], "values": {"mean_charges_e": {"Ca": 1.38, "Lu": 1.65, "Sb": -1.93}, "mean_basin_volumes_Å3": {"Ca": 15.0, "Lu": 17.6, "Sb": 46.3}}, "structure": {"cell": {"a": 9.313, "b": 13.063, "c": 8.087, "beta": 125.03}, "sites": [["Ca", "4a", 0, 0.0002, 0], ["Ca", "4a", 0.0995, 0.248, 0.2113], ["Ca", "4a", 0.3142, 0.1791, 0.8458], ["Lu", "4a", 0.0681, 0.4254, 0.8505], ["Sb", "4a", 0.239, 0.3827, 0.6014], ["Sb", "4a", 0.3218, 0.0593, 0.4837], ["Sb", "4a", 0.4259, 0.3096, 0.2211]], "relaxed_in": "r²SCAN+rVV10", "starting_structure": "a guess, made by putting other elements into another crystal's structure, and relaxing or resizing it with learned potentials"}, "ground_state": {"method": "r²SCAN+rVV10", "program": "our DFT code", "energy_above_hull_meV_per_atom": 7, "magnetic_order": "none"}, "notes_on_the_results": {"notes": ["The remaining notes are on the crystal's structure and ground state.", "The crystal lies 7 meV per atom above another structure of this formula, one from our own calculations in space group R3c."]}, "run_times": {"this_property": ["Our DFT code, r²SCAN+rVV10 single point with Bader charges (14 atoms, 96 k-points): 43 s on 16 vCPUs (Intel Xeon)."]}}